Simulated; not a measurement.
{"material": "Imm2 Cu₂SnTe₃(121) on C2/c Nb₂O₅(100)", "family": "metals on semiconductors and insulators", "design": {"substrate": "Nb2O5", "film": "Cu2SnTe3", "fit": 1}, "method": "One abrupt interface between two stoichiometric slabs in vacuum, at 0 K, with the film strained to the substrate. Indices are on the axes of each space group's standard setting. Each crystal was relaxed beforehand in r²SCAN+rVV10 in VASP. The learned potential PET-MAD ranked its faces and endings, and with D3 chose the arrangement, and but for magnetic metals and some other magnets set the film's thinning and inner displacements and each slab's far face, which DFT holds as they are. r²SCAN+rVV10 in our DFT code (PAW, 480 eV, dipole correction) relaxed up to 6 Å on each side of the interface, and the same atoms of each slab alone, for up to three pairs of endings. The values are those of the pair with the highest work of separation less the cost of its two cuts, which is the potential's less what the bare slabs gain in DFT. Band edges are those of the unstrained bulk crystals in HSE06, plus any spin–orbit shift from r²SCAN in VASP, lined up by the atoms' potentials in each slab's middle, and followed to the interface along any field there.", "check_against_measurements": {"summary": "The barriers were compared with published measurements on 249 pairs, whatever face was measured and with a pair's two barriers related by its measured gap, and were 0.45 eV off for electrons and 0.53 for holes (root mean square), with the largest misses on wide gaps. Their differences between two substrates under one metal beat predicting none, though for electrons only narrowly without the gaps of over 5 eV, but those between two metals on one substrate didn't: they were 0.44 eV off against 0.38, though 70% of those measured at 0.2 eV or more had the right sign. The works were compared with those of 62 pairs, mostly from liquid drops on ceramics or glass and then raised by 28% (the median by which the solid metals' calculated surface energies exceed their liquids' measured surface tensions), and were 0.76 J/m² too high on average, most of all on nitrides, SiC and diamond, and their differences were worse than predicting none (1.04 against 0.54 J/m²). The dipole is unchecked. Where two metals' barriers were calculated to differ by 0.65 eV or more, the measured difference was typically a third of that, so a ranking of metals is the calculation's, and may not hold in real contacts. The 25 electron barriers that were calculated at 0.6 eV or less, with 1.5 eV or more for holes, were 0.5 eV too low on average. About a fifth of the library was added after this comparison: most of its magnets, ordered alloys and semimetals, every crystal of over 24 atoms, and those with Pr, Nd or a noble gas. Eleven electron barriers with those metals, seven of them Cr's, were then 0.77 eV off, or 0.43 without Cr on BN, which was 2.2 eV too low. Three more were stopped unfinished.", "properties": {"electron barrier": {"bar": "missed, with an error in a change of substrate of 0.63 eV, against a bar of 0.40 and 1.31 for predicting no change", "least_change_taken_as_resolved": "0.65 eV"}, "hole barrier": {"bar": "missed, with an error in a change of substrate of 0.80 eV, against a bar of 0.40 and 1.71 for predicting no change", "least_change_taken_as_resolved": "0.8 eV"}}, "failed": {"a barrier's change between two metals on one substrate": "an error of 0.44 eV, against a bar of 0.40 and 0.38 for predicting no change", "work of separation": "an error in a change of 1.04 J/m², against a bar of 0.45 and 0.54 for predicting no change"}}, "known_limit": "Against measurements of liquid metals on crystals with a gap, this method's works of separation did worse than predicting no change. They are those of ideal, clean faces, and can be many times the measured ones, above all on diamond, SiC and nitrides. Our DFT code often warns that a k-mesh, which is shifted off Γ, lacks the crystal's symmetry. For 107 bulk crystals with that warning, the HSE06 gaps were within 0.1 eV of VASP's. Its effect on the slabs is untested.", "warnings": ["Nothing tests how far the two crystals would react in time, or whether this interface could be grown. Other faces, endings or oxygen contents can give very different values."], "caution": "Some of these results are doubtful; see the notes after them.", "substrate": {"formula": "Nb2O5", "space_group": "C2/c", "lattice_lengths_A": [12.77, 4.868, 5.545], "face": "(100)", "cells_in_the_ending": 1, "outer_planes_before_relaxing": "O₂, Nb₂ at 0.8 Å, O₂ at 1.2 Å, O₂ at 2.5 Å", "on_the_relaxed_bare_face": "each element's outermost atom lies at a depth of 0.0 Å for O and 0.8 Å for Nb", "hse06_gap_eV": 4.11, "r2scan_rvv10_gap_without_spin_orbit_coupling_eV": 3.09, "spin_orbit_coupling_included": true, "bare_ionisation_energy_eV": 8.87, "bare_electron_affinity_eV": 4.76}, "film": {"formula": "Cu2SnTe3", "space_group": "Imm2", "lattice_lengths_A": [4.349, 12.919, 6.039], "face": "(121)", "cells_in_the_ending": 1, "outer_planes_before_relaxing": "Te, Sn at 0.3 Å, Te at 0.9 Å, Cu at 1.3 Å", "on_the_relaxed_bare_face": "each element's outermost atom lies at a depth of 0.0 Å for Te, 0.1 Å for Sn and 1.8 Å for Cu", "note": "The lattice lengths are the unstrained crystal's, and the bare levels the strained film's.", "bare_work_function_eV": 4.88}, "fit": "1 cell of Cu₂SnTe₃(121) on 2 of Nb₂O₅(100), with [10-1] along [011], in 54.0 Å² and 108 atoms; the film is strained by +0.7% and −2.2% in the plane and +0.6% along its normal", "values": {"electron_barrier_eV": 0.2, "hole_barrier_eV": 3.91, "work_of_separation_J_per_m2": 0.47, "shortest_distance_across_A": 2.12, "interface_dipole_eV": -0.08}, "standard_errors": {"electron_barrier_eV": 0.2, "hole_barrier_eV": 0.2, "interface_dipole_eV": 0.2}, "definitions": {"electron_barrier_eV": "The substrate's conduction edge less the Fermi level.", "hole_barrier_eV": "The Fermi level less the substrate's valence edge.", "work_of_separation_J_per_m2": "The energy to part the interface into two relaxed slabs, with the film still strained.", "shortest_distance_across_A": "The shortest distance between an atom of the substrate and one of the film.", "interface_dipole_eV": "How far joining raises the film's levels against the substrate's, from where a common vacuum level puts them.", "standard_errors": "Rough allowances for tied endings, a field in a slab, charge in r²SCAN's bands or a semimetal's gap on the k-mesh. They aren't statistical, and leave out the method's own error."}, "search": ["the learned potential PET-MAD, with D3's dispersion, relaxed 32 placings, and has a work of separation of 0.59 J/m² for this one", "Nb₂O₅ ends, before relaxing and in one cell of its face, in O₂, Nb₂ at 0.8 Å, O₂ at 1.2 Å, O₂ at 2.5 Å", "Cu₂SnTe₃ ends, before relaxing and in one cell of its face, in Te, Sn at 0.3 Å, Te at 0.9 Å, Cu at 1.3 Å"], "other_endings": [], "bonding": "shortest distance across 2.12 Å (Sn–O, the film's atom first); contacts within 1.17 times their covalent radii and 0.7 Å of both atoms' shortest: Sn–O 1.9 per nm² at 2.12 Å, Te–Nb 1.9 per nm² at 3.04 Å", "structure": {"cell_A": [[4.868, 5.545, 0.0], [-4.868, 5.545, 0.0], [0.0, 0.0, 44.8]], "symbols": "O O Nb Nb O O O O O O Nb Nb O O O O Nb Nb O O O O O O Nb Nb O O O O Nb Nb O O O O O O Nb Nb O O O O Nb Nb O O O O O O Nb Nb O O O O Nb Nb O O O O O O Nb Nb O O O O Nb Nb O O O O O O Nb Nb O O Cu Te Cu Te Sn Te Cu Te Cu Te Sn Te Cu Te Cu Te Sn Te Cu Te Cu Te Sn Te", "substrate_atoms": 84, "positions_from_the_learned_potential_A": [[0.14, 5.12, 6.91], [-0.14, 7.89, 6.9], [1.08, 3.54, 7.7], [-1.09, 6.31, 7.7], [-2.54, 7.67, 7.69], [2.54, 4.9, 7.68], [-0.51, 6.41, 9.49], [0.51, 3.64, 9.49], [-2.15, 8.32, 10.83], [2.15, 5.55, 10.83], [-1.18, 6.86, 11.23], [1.18, 4.09, 11.23], [-0.35, 10.52, 12.04], [0.35, 2.2, 12.04], [-2.08, 6.69, 13.13], [2.08, 3.91, 13.13], [3.61, 4.81, 13.94], [1.26, 2.03, 13.94], [-0.28, 8.89, 14.33], [0.28, 0.57, 14.33], [1.95, 2.5, 15.67], [2.92, 5.27, 15.67], [0.28, 4.43, 17.01], [-0.28, 7.2, 17.01], [1.26, 2.97, 17.39], [-1.26, 5.74, 17.39], [-2.79, 6.63, 18.2], [2.79, 3.86, 18.2], [0.34, 2.79, 19.31], [-0.34, 5.57, 19.31], [-3.68, 6.45, 20.11], [-1.19, 9.22, 20.06], [2.15, 4.99, 20.52], [-2.14, 7.76, 20.5], [-0.51, 9.7, 21.84], [0.54, 1.37, 21.86], [-2.22, 5.87, 23.59], [2.2, 3.13, 23.5], [-1.09, 9.78, 23.58], [1.14, 1.49, 23.65], [-0.22, 8.26, 24.41], [0.12, 5.42, 24.67], [0.14, 10.67, 6.91], [-0.14, 2.35, 6.9], [1.08, 9.08, 7.7], [3.78, 6.31, 7.7], [2.33, 7.67, 7.69], [-2.33, 4.9, 7.68], [-0.51, 0.87, 9.49], [0.51, 9.19, 9.49], [-2.15, 2.78, 10.83], [-2.72, 5.55, 10.83], [3.68, 6.86, 11.23], [1.18, 9.64, 11.23], [-0.35, 4.97, 12.04], [0.35, 7.74, 12.04], [2.79, 6.69, 13.13], [-2.79, 3.91, 13.13], [-1.26, 4.81, 13.94], [1.26, 7.58, 13.94], [-0.28, 3.34, 14.33], [0.28, 6.12, 14.33], [1.95, 8.04, 15.67], [-1.95, 5.27, 15.67], [0.28, 9.97, 17.01], [-0.28, 1.66, 17.01], [1.26, 8.51, 17.39], [3.61, 5.74, 17.39], [2.08, 6.63, 18.2], [-2.08, 3.86, 18.2], [0.36, 8.34, 19.32], [4.52, 5.57, 19.31], [1.2, 6.44, 20.07], [-1.21, 3.67, 20.06], [-2.71, 4.99, 20.52], [2.71, 7.76, 20.53], [-0.48, 4.17, 21.82], [0.49, 6.86, 21.87], [2.51, 5.84, 23.74], [-2.7, 3.11, 23.43], [-1.14, 4.23, 23.54], [1.1, 7.08, 23.59], [-0.3, 2.74, 24.33], [-4.73, 5.5, 24.35], [0.98, 2.6, 36.35], [-2.0, 7.46, 37.9], [-3.29, 5.8, 36.44], [-2.64, 3.44, 36.84], [0.05, 7.5, 36.05], [1.07, 4.98, 35.55], [-0.95, 3.47, 34.88], [-0.12, 0.98, 34.64], [2.86, 4.98, 33.79], [-0.82, 8.32, 33.43], [-2.88, 6.49, 32.8], [-1.81, 3.97, 32.48], [1.05, 8.16, 31.67], [1.85, 5.74, 31.55], [-0.03, 4.25, 30.66], [1.04, 1.94, 30.33], [3.83, 5.69, 29.58], [0.07, 8.7, 29.39], [-1.88, 7.31, 28.65], [-1.12, 4.92, 28.45], [2.16, 8.57, 28.02], [3.12, 6.51, 26.96], [0.88, 4.78, 26.49], [1.65, 2.14, 26.59]], "relaxed_positions_A": [[0.14, 5.12, 6.91], [-0.14, 7.89, 6.9], [1.08, 3.54, 7.7], [-1.09, 6.31, 7.7], [-2.54, 7.67, 7.69], [2.54, 4.9, 7.68], [-0.51, 6.41, 9.49], [0.51, 3.64, 9.49], [-2.15, 8.32, 10.83], [2.15, 5.55, 10.83], [-1.18, 6.86, 11.23], [1.18, 4.09, 11.23], [-0.35, 10.52, 12.04], [0.35, 2.2, 12.04], [-2.08, 6.69, 13.13], [2.08, 3.91, 13.13], [3.61, 4.81, 13.94], [1.26, 2.03, 13.94], [-0.28, 8.89, 14.33], [0.28, 0.57, 14.33], [1.95, 2.5, 15.67], [2.92, 5.27, 15.67], [0.28, 4.43, 17.01], [-0.28, 7.2, 17.01], [1.26, 2.97, 17.39], [-1.26, 5.74, 17.39], [-2.79, 6.63, 18.2], [2.79, 3.86, 18.2], [0.35, 2.81, 19.3], [-0.34, 5.58, 19.3], [-3.7, 6.47, 20.12], [-1.18, 9.24, 20.09], [2.16, 5.0, 20.51], [-2.15, 7.77, 20.5], [-0.47, 9.7, 21.82], [0.49, 1.37, 21.82], [-2.27, 5.85, 23.56], [2.22, 3.09, 23.34], [-1.01, 9.8, 23.61], [1.1, 1.65, 23.63], [-0.25, 8.21, 24.4], [0.09, 5.39, 24.68], [0.14, 10.67, 6.91], [-0.14, 2.35, 6.9], [1.08, 9.08, 7.7], [3.78, 6.31, 7.7], [2.33, 7.67, 7.69], [-2.33, 4.9, 7.68], [-0.51, 0.87, 9.49], [0.51, 9.19, 9.49], [-2.15, 2.78, 10.83], [-2.72, 5.55, 10.83], [3.68, 6.86, 11.23], [1.18, 9.64, 11.23], [-0.35, 4.97, 12.04], [0.35, 7.74, 12.04], [2.79, 6.69, 13.13], [-2.79, 3.91, 13.13], [-1.26, 4.81, 13.94], [1.26, 7.58, 13.94], [-0.28, 3.34, 14.33], [0.28, 6.12, 14.33], [1.95, 8.04, 15.67], [-1.95, 5.27, 15.67], [0.28, 9.97, 17.01], [-0.28, 1.66, 17.01], [1.26, 8.51, 17.39], [3.61, 5.74, 17.39], [2.08, 6.63, 18.2], [-2.08, 3.86, 18.2], [0.36, 8.34, 19.31], [4.51, 5.57, 19.29], [1.19, 6.46, 20.09], [-1.19, 3.7, 20.08], [-2.71, 5.0, 20.51], [2.7, 7.78, 20.52], [-0.51, 4.19, 21.83], [0.52, 6.86, 21.9], [2.49, 5.76, 23.76], [-2.69, 3.06, 23.51], [-1.2, 4.32, 23.55], [1.12, 7.05, 23.63], [-0.31, 2.73, 24.31], [-4.69, 5.47, 24.3], [1.01, 2.61, 36.35], [-1.97, 7.48, 37.9], [-3.26, 5.82, 36.44], [-2.6, 3.45, 36.84], [0.08, 7.51, 36.04], [1.1, 4.99, 35.55], [-0.91, 3.49, 34.87], [-0.09, 0.99, 34.64], [2.89, 5.0, 33.78], [-0.79, 8.34, 33.43], [-2.85, 6.5, 32.79], [-1.78, 3.98, 32.47], [1.08, 8.17, 31.67], [1.86, 5.76, 31.55], [-0.0, 4.26, 30.66], [1.09, 1.97, 30.32], [3.86, 5.7, 29.6], [0.1, 8.71, 29.38], [-1.85, 7.33, 28.66], [-1.14, 4.92, 28.45], [2.17, 8.57, 27.99], [3.12, 6.53, 26.94], [0.89, 4.77, 26.55], [1.69, 2.16, 26.57]], "largest_force_eV_per_A": 0.057}, "notes_on_the_results": {"warnings": ["Alone, the slab of Nb₂O₅ has states deep in its gap, as a face that isn't fully reconstructed does. Its bare levels, the dipole and the work may therefore be far from a real surface's, and so may the line-up where the crystals hardly bond.", "The Fermi level has reached r²SCAN's own conduction band, whose carriers hold it back, so the barriers are less sure. The edges are read just behind the relaxed atoms.", "Cu₂SnTe₃ has few states at its Fermi level, which its faces, strain or doping can therefore move, and it's calculated without spin–orbit coupling."]}, "run_times": ["structure search with the learned potential PET-MAD and D3 (108 atoms): 220 s on 16 vCPUs (AMD EPYC).", "r²SCAN+rVV10 potentials and edges of a bulk crystal in our DFT code (14 atoms): 8 s on 16 vCPUs (Intel Xeon).", "HSE06 band edges of a bulk crystal in our DFT code (14 atoms): 19 s on 16 vCPUs (Intel Xeon).", "r²SCAN+rVV10 relaxation of a slab in our DFT code, 3 runs (24 to 108 atoms): 51 to 277 s each on 16 vCPUs (Intel Xeon).", "r²SCAN+rVV10 single point of a slab in our DFT code (108 atoms): 211 s on 60 vCPUs (Intel Xeon).", "r²SCAN+rVV10 single point of a slab in our DFT code, 2 runs (24 to 84 atoms): 131 to 240 s each on 16 vCPUs (Intel Xeon)."]}